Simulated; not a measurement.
{"series": "Paramagnetic pairs with a vacancy of O in rutile GeO₂, at the charge +1", "what_changes": "its partner (a small v is a vacancy)", "about": "These values are gathered from the members' own records, and the series may have further members that aren't given here. A pair of members is compared in the methods that have both. The methods disagree on it if two put it in opposite orders, each by more than any stated margin, and it's otherwise too close to tell if one is within that margin. Signs are counted likewise. A percentage is null where the mean size is within the margin. Agreement between methods doesn't show that they're right.", "quantities": [{"quantity": "the principal hyperfine coupling of ⁷³Ge, for the shell and along the axis where it's largest in HSE06, in MHz", "methods_and_checks": ["These are calculated by DFT in VASP, in HSE06, a dielectric-dependent PBE0, r²SCAN and PBEsol, all at HSE06's static structure, with no spin–orbit coupling. Even in the hybrids, a small isotropic part can be off by tens of per cent or more for that reason, as each record's tests on radicals show. Each cell has one k-point. For the same spin density a coupling goes as 1/S. Against measured couplings, HSE06's median error in size was 7% for nuclei other than transition-metal guests' own, which passed our check, and 39% for those, which missed it: d³ and d⁵ ions were too small, and the d⁷ and d⁸ ions of Co, Ni and Cu too large."], "members": [{"member": "Si_Ge, S = 1/2", "note": "never the lowest charge", "HSE06": -227.0, "DD-PBE0": -227.0, "r²SCAN": -229.0, "PBEsol": -218.0}, {"member": "v_O, S = 1/2", "HSE06": -599.0, "DD-PBE0": -603.0, "r²SCAN": -566.0, "PBEsol": -530.0}], "agreement": {"margin": 1.0, "all methods": {"on_each_member's_sign": {"agree": 2, "disagree": 0}, "on_each_pair's_order": {"agree": 1, "disagree": 0}}, "DD-PBE0 against HSE06": {"on_each_member's_sign": {"agree": 2, "disagree": 0}, "on_each_pair's_order": {"agree": 1, "disagree": 0}, "mean_difference": -2.0, "mean_absolute_difference_as_percent_of_the_mean_size": 0.5, "mean_absolute_difference_in_changes_between_members_as_percent_of_their_mean_size": 1.1}, "r²SCAN against HSE06": {"on_each_member's_sign": {"agree": 2, "disagree": 0}, "on_each_pair's_order": {"agree": 1, "disagree": 0}, "mean_difference": 15.5, "mean_absolute_difference_as_percent_of_the_mean_size": 4.2, "mean_absolute_difference_in_changes_between_members_as_percent_of_their_mean_size": 9.4}, "PBEsol against HSE06": {"on_each_member's_sign": {"agree": 2, "disagree": 0}, "on_each_pair's_order": {"agree": 1, "disagree": 0}, "mean_difference": 39.0, "mean_absolute_difference_as_percent_of_the_mean_size": 9.4, "mean_absolute_difference_in_changes_between_members_as_percent_of_their_mean_size": 16.1}}}, {"quantity": "the principal hyperfine coupling of ¹⁷O, for the shell and along the axis where it's largest in HSE06, in MHz", "methods_and_checks": ["These are calculated by DFT in VASP, in HSE06, a dielectric-dependent PBE0, r²SCAN and PBEsol, all at HSE06's static structure, with no spin–orbit coupling. Even in the hybrids, a small isotropic part can be off by tens of per cent or more for that reason, as each record's tests on radicals show. Each cell has one k-point. For the same spin density a coupling goes as 1/S. Against measured couplings, HSE06's median error in size was 7% for nuclei other than transition-metal guests' own, which passed our check, and 39% for those, which missed it: d³ and d⁵ ions were too small, and the d⁷ and d⁸ ions of Co, Ni and Cu too large."], "members": [{"member": "Si_Ge, S = 1/2", "note": "never the lowest charge", "HSE06": -195.0, "DD-PBE0": -195.0, "r²SCAN": -192.0, "PBEsol": -177.0}, {"member": "v_O, S = 1/2", "HSE06": -66.2, "DD-PBE0": -66.6, "r²SCAN": -66.0, "PBEsol": -62.4}], "agreement": {"margin": 1.0, "all methods": {"on_each_member's_sign": {"agree": 2, "disagree": 0}, "on_each_pair's_order": {"agree": 1, "disagree": 0}}, "DD-PBE0 against HSE06": {"on_each_member's_sign": {"agree": 2, "disagree": 0}, "on_each_pair's_order": {"agree": 1, "disagree": 0}, "mean_difference": -0.2, "mean_absolute_difference_as_percent_of_the_mean_size": 0.2, "mean_absolute_difference_in_changes_between_members_as_percent_of_their_mean_size": 0.3}, "r²SCAN against HSE06": {"on_each_member's_sign": {"agree": 2, "disagree": 0}, "on_each_pair's_order": {"agree": 1, "disagree": 0}, "mean_difference": 1.6, "mean_absolute_difference_as_percent_of_the_mean_size": 1.2, "mean_absolute_difference_in_changes_between_members_as_percent_of_their_mean_size": 2.2}, "PBEsol against HSE06": {"on_each_member's_sign": {"agree": 2, "disagree": 0}, "on_each_pair's_order": {"agree": 1, "disagree": 0}, "mean_difference": 10.9, "mean_absolute_difference_as_percent_of_the_mean_size": 8.3, "mean_absolute_difference_in_changes_between_members_as_percent_of_their_mean_size": 11.0}}}]}